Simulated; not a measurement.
{"formula": "Ca2NbN3", "space_group": "Cmc2_1", "property": "band gap", "method": {"name": "HSE06, without phonons or spin–orbit coupling, but for the values that name the coupling", "program": "dft", "known_error": "In our tests on 150 semiconductors to which it gave 1 to 4 eV, HSE06 missed the measured gap by 0.3 eV on average, and was up to about 1 eV too narrow in ionic ones."}, "notes": ["HSE06's band edges were sought on its k-mesh, at points where the ground state's bands lie at or near their edges, and where its own levels pointed to a narrower gap. So a place that symmetry doesn't fix is usually taken from those bands, and is only rough.", "Coordinates of k are in the reciprocal axes of the conventional cell."], "caution": "The crystal's structure or ground state is in some doubt; see the notes after the results.", "structure": {"cell": {"a": 11.351, "b": 6.727, "c": 5.075}, "sites": [["Ca", "8b", 0.1645, 0.1638, 0], ["Nb", "4a", 0, 0.3402, 0.5336], ["N", "4a", 0, 0.3727, 0.9187], ["N", "8b", 0.1426, 0.191, 0.4792]], "relaxed_in": "r²SCAN", "starting_structure": "a guess, made by putting other elements into a known structure and scaling its cell"}, "values": {"band_gap_eV": 3.88, "gap_type": "indirect", "valence_top_at": "near k = (0, 0.42, 0)", "conduction_bottom_at": "near k = (1, 0.28, 0)", "least_direct_gap_eV": 3.91, "least_direct_gap_at": "near k = (0, 0.67, 0)", "band_gap_with_spin_orbit_eV": 3.84}, "ground_state": {"method": "r²SCAN", "program": "dft", "energy_above_hull_meV_per_atom": 0, "band_gap_eV": 3.11, "magnetic_order": "none"}, "notes_on_the_results": {"notes": ["At their nearest, the two edges' k-points lie 0.28 Å⁻¹ apart.", "The gap with spin–orbit coupling is HSE06's, less the 0.04 eV that the coupling takes from the gap in r²SCAN on this structure.", "The remaining notes are on the crystal's structure and ground state.", "The crystal's relaxation moved far from the starting structure."]}, "run_times": {"this_property": ["HSE06 single point with band energies (12 atoms, 36 k-points, bands at 6 k-points): 16 s on 16 vCPUs (AMD EPYC).", "r²SCAN+SOC single point with band energies (12 atoms, 48 k-points, with a search for the band edges over many further k-points): 23 s on 16 vCPUs (AMD EPYC).", "Together these used 10 vCPU-minutes.", "Of these, the runs added for a study of the band edges with spin–orbit coupling (methods run: r²SCAN+SOC) used 6.1 vCPU-minutes.", "A calculation may also rest on runs that weren't added for it."]}}